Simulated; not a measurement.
{"material": "F-43m GaP(110) on Fm-3m SnTe(110)", "family": "junctions of semiconductors and insulators", "design": {"substrate": "SnTe", "film": "GaP", "fit": 1}, "method": "One abrupt interface between two stoichiometric slabs in vacuum, at 0 K, with the film strained to the substrate. Indices are on the axes of each space group's standard setting. Each crystal was relaxed beforehand in r²SCAN+rVV10 in VASP. The learned potential PET-MAD ranked its faces and endings, and with D3 chose the arrangement, and but for magnetic metals and some other magnets set the film's thinning and inner displacements and each slab's far face, which DFT holds as they are. r²SCAN+rVV10 in our DFT code (PAW, 480 eV, dipole correction) relaxed up to 6 Å on each side of the interface, and the same atoms of each slab alone, for up to three pairs of endings. The values are those of the pair with the highest work of separation less the cost of its two cuts, which is the potential's less what the bare slabs gain in DFT. Band edges are those of the unstrained bulk crystals in HSE06, plus any spin–orbit shift, lined up by the atoms' potentials in each slab's middle, and followed to the interface along any field there. The spin–orbit shifts of SnTe are HSE06's own, on that build. They're how far the whole zone's edges move, against the mean potential, when the coupling is turned on. The spin–orbit shifts of GaP are from r²SCAN in VASP.", "check_against_measurements": {"summary": "The valence offsets were compared with published measurements on 103 pairs, whatever face was measured, and the conduction offsets on 40, many of them derived from measured gaps. They were 0.91 and 0.93 eV off (root mean square). Half of the valence offsets were within 0.38 eV, but 19 missed by over 1 eV, and the worst by 3.9 eV. Sorted afterwards, those with a face that is said to be made neutral by a partly filled plane, or with a warning of a field, did no better than predicting no change, and those with a gap of over 6 eV were about 1.2 eV off. The work and the dipole are unchecked. About a fifth of the library was added after this comparison: most of its magnets, ordered alloys and semimetals, every crystal of over 24 atoms, and those with Pr, Nd or a noble gas.", "properties": {"valence offset": {"bar": "missed, with a mean error in a change of 0.92 eV, against a bar of 0.35 and 1.76 for predicting no change", "least_change_taken_as_resolved": "0.95 eV"}, "conduction offset": {"bar": "missed, with a mean error in a change of 0.70 eV, against a bar of 0.35 and 1.42 for predicting no change", "least_change_taken_as_resolved": "0.95 eV"}}}, "known_limit": "Our DFT code often warns that a k-mesh, which is shifted off Γ, lacks the crystal's symmetry. For 107 bulk crystals with that warning, the HSE06 gaps were within 0.1 eV of VASP's. Its effect on the slabs is untested.", "warnings": ["Nothing tests how far the two crystals would react in time, or whether this interface could be grown. Other faces, endings or oxygen contents can give very different values."], "caution": "Some of these results are doubtful; see the notes after them.", "substrate": {"formula": "SnTe", "space_group": "Fm-3m", "lattice_lengths_A": [6.337, 6.337, 6.337], "face": "(110)", "cells_in_the_ending": 1, "outer_planes_before_relaxing": "SnTe, SnTe at 2.2 Å", "on_the_relaxed_bare_face": "each element's outermost atom lies at a depth of 0.0 Å for Te and 0.1 Å for Sn", "hse06_gap_eV": null, "r2scan_rvv10_gap_without_spin_orbit_coupling_eV": 0.06, "spin_orbit_coupling_included": true, "bare_ionisation_energy_eV": null, "bare_electron_affinity_eV": null}, "film": {"formula": "GaP", "space_group": "F-43m", "lattice_lengths_A": [5.434, 5.434, 5.434], "face": "(110)", "cells_in_the_ending": 1, "outer_planes_before_relaxing": "GaP, GaP at 1.9 Å", "on_the_relaxed_bare_face": "each element's outermost atom lies at a depth of 0.0 Å for P and 0.6 Å for Ga", "note": "The lattice lengths are the unstrained crystal's, and the bare levels the strained film's.", "hse06_gap_eV": 2.21, "r2scan_rvv10_gap_without_spin_orbit_coupling_eV": 1.79, "spin_orbit_coupling_included": true, "bare_ionisation_energy_eV": 5.77, "bare_electron_affinity_eV": 3.57}, "fit": "4 cells of GaP(110) on 3 of SnTe(110), with [1-10] along [1-1-2], in 85.2 Å² and 140 atoms; the film is strained by +1.0% and +1.0% in the plane and −0.4% along its normal", "values": {"valence_offset_eV": null, "conduction_offset_eV": null, "work_of_separation_J_per_m2": 0.5, "shortest_distance_across_A": 2.54, "interface_dipole_eV": 0.49, "alignment": null}, "standard_errors": {}, "definitions": {"valence_offset_eV": "The film's valence edge less the substrate's.", "conduction_offset_eV": "The film's conduction edge less the substrate's.", "work_of_separation_J_per_m2": "The energy to part the interface into two relaxed slabs, with the film still strained.", "shortest_distance_across_A": "The shortest distance between an atom of the substrate and one of the film.", "interface_dipole_eV": "How far joining raises the film's levels against the substrate's, from where a common vacuum level puts them."}, "search": ["the learned potential PET-MAD, with D3's dispersion, relaxed 32 placings, and has a work of separation of 0.50 J/m² for this one", "SnTe ends, before relaxing and in one cell of its face, in SnTe, SnTe at 2.2 Å", "GaP ends, before relaxing and in one cell of its face, in GaP, GaP at 1.9 Å"], "other_endings": [], "bonding": "shortest distance across 2.54 Å (P–Te, the film's atom first); contacts within 1.17 times their covalent radii and 0.7 Å of both atoms' shortest: P–Te 1.2 per nm² at 2.54 Å, P–Sn 2.3 per nm² at 2.65–2.70 Å, Ga–Te 2.3 per nm² at 2.69–2.89 Å, Ga–Sn 3.5 per nm² at 2.83–2.97 Å", "structure": {"cell_A": [[4.481, 6.337, 0.0], [-8.962, 6.337, 0.0], [0.0, 0.0, 53.76]], "symbols": "Sn Te Sn Te Sn Te Sn Te Sn Te Sn Te Sn Te Sn Te Sn Te Sn Te Sn Te Sn Te Sn Te Sn Te Sn Te Sn Te Sn Te Sn Te Sn Te Sn Te Sn Te Sn Te Sn Te Sn Te Sn Te Sn Te Sn Te Sn Te Sn Te Sn Te Ga P Ga P Ga P Ga P Ga P Ga P Ga P Ga P Ga P Ga P Ga P Ga P Ga P Ga P Ga P Ga P Ga P Ga P Ga P Ga P Ga P Ga P Ga P Ga P Ga P Ga P Ga P Ga P Ga P Ga P Ga P Ga P Ga P Ga P Ga P Ga P Ga P Ga P Ga P Ga P", "substrate_atoms": 60, "positions_from_the_learned_potential_A": [[-2.24, 9.67, 6.99], [-6.73, 6.26, 6.89], [-4.48, 6.33, 8.93], [-0.0, 9.46, 9.0], [-2.24, 9.51, 11.38], [-2.24, 6.34, 11.38], [-4.48, 12.67, 13.62], [-4.48, 9.51, 13.62], [-2.24, 9.51, 15.86], [-2.24, 6.34, 15.86], [-4.48, 6.34, 18.1], [-4.48, 9.51, 18.1], [-2.24, 9.51, 20.34], [-6.72, 6.34, 20.34], [-4.54, 6.36, 22.61], [-4.44, 9.48, 22.42], [-2.31, 9.45, 25.01], [-2.29, 6.28, 24.68], [-4.66, 6.33, 26.93], [-4.57, 9.4, 27.23], [2.24, 3.33, 6.99], [2.24, 6.26, 6.89], [-4.48, 12.67, 8.93], [-4.48, 9.46, 9.0], [-6.72, 9.51, 11.38], [-6.72, 6.34, 11.38], [-0.0, 6.34, 13.62], [0.0, 3.17, 13.62], [2.24, 3.17, 15.86], [-6.72, 6.34, 15.86], [0.0, 0.0, 18.1], [-0.0, 3.17, 18.1], [-6.72, 9.51, 20.34], [2.24, 6.34, 20.34], [4.38, 6.3, 22.62], [0.02, 3.14, 22.71], [-6.68, 9.56, 24.76], [-6.84, 6.27, 24.88], [-0.18, 0.25, 27.07], [0.28, 3.16, 26.86], [-2.24, 3.33, 6.99], [-2.24, 6.26, 6.89], [0.0, 6.33, 8.93], [-0.0, 3.12, 9.0], [-2.24, 3.17, 11.38], [2.24, 6.34, 11.38], [-4.48, 6.34, 13.62], [-4.48, 3.17, 13.62], [-2.24, 3.17, 15.86], [2.24, 6.34, 15.86], [0.0, 6.34, 18.1], [-0.0, 9.51, 18.1], [-2.24, 3.17, 20.34], [-2.24, 6.34, 20.34], [-0.08, 6.41, 22.56], [-0.01, 9.5, 22.63], [-2.22, 3.2, 24.85], [2.28, 6.3, 24.97], [-1.11, 6.36, 27.69], [-0.26, 9.19, 27.23], [-2.85, 3.86, 46.27], [-0.41, 9.26, 46.87], [-1.42, 9.98, 44.83], [-1.4, 2.84, 44.76], [-2.54, 3.65, 42.83], [-0.3, 9.19, 42.87], [-1.41, 9.97, 40.94], [-1.41, 2.84, 40.94], [-2.53, 3.64, 39.03], [-0.29, 9.18, 39.03], [-1.41, 9.97, 37.12], [-1.41, 2.84, 37.12], [-2.53, 3.64, 35.2], [-0.29, 9.18, 35.2], [-1.45, 9.98, 33.31], [-1.38, 2.81, 33.34], [-2.56, 3.6, 31.49], [-0.32, 9.17, 31.43], [-1.34, 10.09, 29.52], [-1.71, 2.99, 29.44], [-7.33, 7.02, 46.27], [4.07, 6.09, 46.87], [3.07, 6.81, 44.83], [-5.89, 6.01, 44.76], [-7.03, 6.81, 42.83], [4.18, 6.02, 42.87], [3.07, 6.81, 40.94], [-5.89, 6.01, 40.94], [-7.02, 6.81, 39.03], [4.2, 6.01, 39.03], [3.07, 6.81, 37.12], [-5.89, 6.01, 37.12], [-7.02, 6.81, 35.2], [4.2, 6.01, 35.2], [3.1, 6.79, 33.29], [-5.91, 6.02, 33.27], [-6.99, 6.81, 31.31], [4.2, 6.03, 31.31], [2.94, 6.99, 29.54], [-5.79, 6.08, 29.39], [-0.61, 7.02, 46.27], [-2.65, 6.09, 46.87], [-3.66, 6.81, 44.83], [0.84, 6.01, 44.76], [-0.3, 6.81, 42.83], [-2.54, 6.02, 42.87], [-3.66, 6.81, 40.94], [0.83, 6.01, 40.94], [-0.29, 6.81, 39.03], [-2.53, 6.01, 39.03], [-3.66, 6.81, 37.12], [0.83, 6.01, 37.12], [-0.29, 6.81, 35.2], [-2.53, 6.01, 35.2], [-3.69, 6.83, 33.33], [0.88, 5.99, 33.32], [-0.27, 6.8, 31.46], [-2.47, 5.96, 31.53], [-3.43, 6.72, 29.58], [0.78, 6.01, 29.5], [-5.09, 10.19, 46.27], [1.83, 2.93, 46.87], [0.83, 3.64, 44.83], [-3.64, 9.18, 44.76], [-4.79, 9.98, 42.83], [1.94, 2.85, 42.87], [0.83, 3.64, 40.94], [-3.65, 9.18, 40.94], [-4.78, 9.97, 39.03], [1.96, 2.84, 39.03], [0.83, 3.64, 37.12], [-3.65, 9.18, 37.12], [-4.78, 9.97, 35.2], [1.96, 2.84, 35.2], [0.84, 3.62, 33.28], [-3.69, 9.2, 33.26], [-4.82, 10.01, 31.33], [1.94, 2.83, 31.3], [0.49, 3.69, 29.65], [-3.52, 9.12, 29.53]], "relaxed_positions_A": [[-2.24, 9.67, 6.99], [-6.73, 6.26, 6.89], [-4.48, 6.33, 8.93], [-0.0, 9.46, 9.0], [-2.24, 9.51, 11.38], [-2.24, 6.34, 11.38], [-4.48, 12.67, 13.62], [-4.48, 9.51, 13.62], [-2.24, 9.51, 15.86], [-2.24, 6.34, 15.86], [-4.48, 6.34, 18.1], [-4.48, 9.51, 18.1], [-2.24, 9.51, 20.34], [-6.72, 6.34, 20.34], [-4.56, 6.37, 22.62], [-4.45, 9.47, 22.42], [-2.32, 9.45, 25.08], [-2.31, 6.3, 24.67], [-4.72, 6.37, 26.92], [-4.58, 9.45, 27.25], [2.24, 3.33, 6.99], [2.24, 6.26, 6.89], [-4.48, 12.67, 8.93], [-4.48, 9.46, 9.0], [-6.72, 9.51, 11.38], [-6.72, 6.34, 11.38], [0.0, 6.34, 13.62], [0.0, 3.17, 13.62], [2.24, 3.17, 15.86], [-6.72, 6.34, 15.86], [0.0, 0.0, 18.1], [0.0, 3.17, 18.1], [-6.72, 9.51, 20.34], [2.24, 6.34, 20.34], [4.37, 6.3, 22.62], [0.02, 3.15, 22.7], [-6.69, 9.55, 24.74], [-6.83, 6.28, 24.8], [-0.13, 0.28, 27.08], [0.27, 3.17, 26.84], [-2.24, 3.33, 6.99], [-2.24, 6.26, 6.89], [0.0, 6.33, 8.93], [-0.0, 3.12, 9.0], [-2.24, 3.17, 11.38], [2.24, 6.34, 11.38], [-4.48, 6.34, 13.62], [-4.48, 3.17, 13.62], [-2.24, 3.17, 15.86], [2.24, 6.34, 15.86], [0.0, 6.34, 18.1], [0.0, 9.51, 18.1], [-2.24, 3.17, 20.34], [-2.24, 6.34, 20.34], [-0.09, 6.43, 22.55], [0.0, 9.5, 22.63], [-2.22, 3.19, 24.83], [2.31, 6.31, 24.98], [-1.14, 6.3, 27.68], [-0.25, 9.15, 27.24], [-2.85, 3.87, 46.3], [-0.42, 9.27, 46.89], [-1.42, 9.99, 44.86], [-1.41, 2.85, 44.78], [-2.55, 3.66, 42.86], [-0.31, 9.2, 42.89], [-1.42, 9.98, 40.97], [-1.41, 2.85, 40.97], [-2.54, 3.65, 39.06], [-0.29, 9.19, 39.06], [-1.42, 9.98, 37.14], [-1.41, 2.85, 37.14], [-2.54, 3.65, 35.23], [-0.29, 9.19, 35.23], [-1.45, 9.99, 33.33], [-1.39, 2.83, 33.35], [-2.56, 3.6, 31.49], [-0.32, 9.18, 31.45], [-1.33, 10.09, 29.52], [-1.7, 2.99, 29.45], [-7.33, 7.04, 46.3], [4.07, 6.1, 46.89], [3.06, 6.82, 44.86], [-5.89, 6.02, 44.78], [-7.03, 6.82, 42.86], [4.17, 6.03, 42.89], [3.06, 6.82, 40.97], [-5.89, 6.02, 40.97], [-7.02, 6.82, 39.06], [4.19, 6.02, 39.06], [3.06, 6.82, 37.14], [-5.89, 6.02, 37.14], [-7.02, 6.82, 35.23], [4.19, 6.02, 35.23], [3.1, 6.81, 33.3], [-5.91, 6.03, 33.29], [-6.99, 6.81, 31.32], [4.19, 6.05, 31.31], [2.95, 6.99, 29.5], [-5.78, 6.09, 29.4], [-0.61, 7.04, 46.3], [-2.66, 6.1, 46.89], [-3.66, 6.82, 44.86], [0.83, 6.02, 44.78], [-0.31, 6.82, 42.86], [-2.55, 6.03, 42.89], [-3.66, 6.82, 40.97], [0.83, 6.02, 40.97], [-0.3, 6.82, 39.06], [-2.53, 6.02, 39.06], [-3.66, 6.82, 37.14], [0.83, 6.02, 37.14], [-0.3, 6.82, 35.23], [-2.53, 6.02, 35.23], [-3.69, 6.84, 33.34], [0.87, 6.01, 33.34], [-0.27, 6.81, 31.47], [-2.48, 5.97, 31.54], [-3.41, 6.73, 29.55], [0.77, 6.03, 29.5], [-5.09, 10.2, 46.3], [1.82, 2.94, 46.89], [0.82, 3.65, 44.86], [-3.65, 9.19, 44.78], [-4.79, 9.99, 42.86], [1.93, 2.86, 42.89], [0.82, 3.65, 40.97], [-3.65, 9.19, 40.97], [-4.78, 9.98, 39.06], [1.95, 2.85, 39.06], [0.82, 3.65, 37.14], [-3.65, 9.19, 37.14], [-4.78, 9.98, 35.23], [1.95, 2.85, 35.23], [0.84, 3.63, 33.29], [-3.69, 9.21, 33.28], [-4.81, 10.03, 31.33], [1.94, 2.84, 31.31], [0.49, 3.71, 29.67], [-3.52, 9.13, 29.54]], "largest_force_eV_per_A": 0.054}, "notes_on_the_results": {"warnings": ["Over the whole zone, and with spin–orbit coupling, HSE06 leaves SnTe next to no gap, so it has no band edges to line up.", "The joined cell has next to no gap in r²SCAN, so the offsets depend on how the states there are filled.", "The joined cell has rearranged, moving an atom of Sn in SnTe by 1.3 Å, and another search could end elsewhere."], "why_null": "Values of hse06_gap_eV, bare_ionisation_energy_eV, bare_electron_affinity_eV, valence_offset_eV, conduction_offset_eV and alignment that aren't known to be sound are left out."}, "run_times": ["structure search with the learned potential PET-MAD and D3 (140 atoms): 190 s on 16 vCPUs (AMD EPYC).", "r²SCAN+rVV10 potentials and edges of a bulk crystal in our DFT code, 2 runs (2 atoms): 3 to 4 s each on 16 vCPUs (AMD EPYC).", "HSE06 band edges of a bulk crystal in our DFT code, 2 runs (2 atoms): 4 to 8 s each on 16 vCPUs (AMD EPYC, Intel Xeon).", "r²SCAN+rVV10 relaxation of a slab in our DFT code, 3 runs (60 to 140 atoms): 29 to 412 s each on 16 vCPUs (AMD EPYC, Intel Xeon).", "r²SCAN+rVV10 single point of a slab in our DFT code, 3 runs (60 to 140 atoms): 56 to 347 s each on 16 vCPUs (AMD EPYC, Intel Xeon).", "HSE06 band edges of SnTe, at listed points and over the zone, in our DFT code (2 atoms): 7 s on 16 vCPUs (AMD EPYC).", "HSE06 band edges of SnTe over the zone, without and with spin–orbit coupling, each started from r²SCAN, in our DFT code (2 atoms): 16 s on 16 vCPUs (Intel Xeon).", "HSE06 band edges of GaP, at listed points and over the zone, in our DFT code (2 atoms): 10 s on 16 vCPUs (AMD EPYC)."]}